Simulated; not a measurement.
{"formula": "Rb2B2S7", "space_group": "C2/c", "property": "Bader charges", "method": {"name": "r²SCAN+rVV10, with Bader's analysis of the density", "program": "our DFT code", "known_error": "In our tests on over 100 crystals, our DFT code's and VASP's mean charges of an element differed by 0.01 e in the median, and by about 0.3 e at most, in perchlorates, where our DFT code's match a calculation with all the electrons."}, "notes": ["Sites are numbered by element in the order of the structure's list, and are given only where an element's atoms differ by 0.05 e or more.", "A Bader charge is not an oxidation state: in a salt it's usually smaller, and in an alloy it also counts how the atoms share the space.", "Our own script averages the atoms' charges, and gives any maximum of the density on a bond between two like atoms of a non-metal or metalloid to those atoms.", "The remaining notes are on the crystal's structure and ground state.", "The gap in r²SCAN+rVV10 is typically 20 to 30% too narrow, by our tests."], "structure": {"cell": {"a": 15.015, "b": 7, "c": 11.935, "beta": 123.21}, "sites": [["Rb", "8f", 0.1034, 0.2379, 0.0208], ["B", "8f", 0.1161, 0.2722, 0.3516], ["S", "4e", 0, 0.4475, 0.25], ["S", "8f", 0.0767, 0.0236, 0.2692], ["S", "8f", 0.137, 0.2858, 0.5247], ["S", "8f", 0.2291, 0.3778, 0.3434]], "relaxed_in": "r²SCAN+rVV10", "starting_structure": "a guess, made by putting other elements into another crystal's structure, and relaxing or resizing it with learned potentials"}, "values": {"mean_charges_e": {"Rb": 0.84, "B": 1.66, "S": -0.71}, "charges_of_unlike_sites_e": {"S1": -1.1, "S2": -0.63, "S3": -0.65, "S4": -0.66}, "mean_basin_volumes_Å3": {"Rb": 27.7, "B": 3.5, "S": 28.4}}, "ground_state": {"method": "r²SCAN+rVV10", "program": "our DFT code", "energy_above_hull_meV_per_atom": 0, "magnetic_order": "none"}, "run_times": {"this_property": ["Our DFT code, r²SCAN+rVV10 single point with Bader charges (22 atoms, 72 k-points): 15 s on 16 vCPUs (AMD EPYC)."]}}